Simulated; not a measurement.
{"step": "Al(CH3)2* + RuF5* → Al(CH3)2F* + RuF4*", "face": "RuAl(110)", "method": "r²SCAN+rVV10 single points in two plane-wave PAW programs, our DFT code and VASP 6.6.1 (at 600 eV, mostly on its GW or hard potentials, with real-space projectors and from a rough start in RPBE), on a saddle and the minima on its two sides, as rev-vdW-DF2 made them from a learned potential's path. They share the slab of 64 atoms, the k-mesh and the smearing. Both values are without spin, so that they can be compared. rev-vdW-DF2 found no moment at the saddle, though r²SCAN may have a lower, magnetic state. The minima needn't be the lowest states of the reactants and products, and a star marks what is adsorbed. This tests the programs, and says nothing of the functional's own error.", "bonded": {"before": "Al to 2 Al and 2 Ru; C to 1 Ru; Ru to 2 Al and 2 Ru; F to 1 Al (×2); F to 1 Ru (×2)", "top": "Al to 2 Al and 2 Ru; C to 1 Ru; Ru to 2 Al and 2 Ru; F to 1 Al (×2); F to 1 Al and 1 Ru; F to 1 Ru", "after": "Al to 2 Al and 2 Ru; C to 1 Ru; Ru to 2 Al and 2 Ru; F to 1 Al (×3); F to 1 Ru"}, "top_above_the_minimum_before_it_eV": {"our DFT code": 0.285, "VASP": 0.287, "difference": "0.002 eV, 0.7% of their mean size"}, "top_above_the_minimum_after_it_eV": {"our DFT code": 1.296, "VASP": 1.311, "difference": "0.015 eV, 1.2% of their mean size"}, "run_times": ["r²SCAN+rVV10 single point on a slab in our DFT code, with a search for lower electronic states, 3 runs (79 atoms): 125 to 288 s each on 16 vCPUs (AMD EPYC, Intel Xeon)."]}